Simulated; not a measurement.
{"property": "structure and energy of a dislocation's core", "host": "SiC", "host_structure": "zinc-blende", "dislocation": "perfect 60° dislocation", "burgers_vector": "1/2⟨110⟩, 3.08 Å long", "line": "⟨110⟩", "glide_plane": "{111}", "form": "first core: another bonding, which relaxed from the start 'shuffle set, reconstructed', split or spread over 5 Å; second core: another bonding, which relaxed from the start 'shuffle set, reconstructed'", "series": "The perfect 60° dislocation by host and by form, and the dislocations of 3C-SiC.", "cell": "A periodic cell of 288 atoms, 6.2 Å long along the line, has two straight dislocations of opposite sign. Each lies 14 Å from the nearest other, and the cell was strained to cancel its mean stress, except along the line. They were begun undissociated, and the cell is too small for widely split partials. The two cores are chemically unlike.", "method": "Plane-wave PAW DFT, at 0 K, with no vibrations or spin–orbit coupling. Every run has a cutoff of 330 eV (the middle of its fade, and below the program's default for many elements) and Gaussian smearing of 0.01 eV. r²SCAN relaxed the structures, at its own lattice. The values in HSE06 and a dielectric-dependent r²SCAN hybrid (15.3% exact exchange, which is 1/ε∞ in r²SCAN) are single points on those. Each supercell's energy follows the DFT code's search for lower electronic states, magnetic ones included. Forces are under 0.005 eV/Å on a 1×1×2 k-mesh that is shifted by a quarter step. The final energies and bands are on Γ-centred meshes, of 1×1×6 in r²SCAN, and 1×1×4 in HSE06 and the dielectric-dependent r²SCAN hybrid.", "search": "Classical potentials, fitted to other crystals of this sort or to this one, relaxed 9527 starts from elasticity, some after heating. DFT relaxed 4 of their low or well-known forms. The learned potential PET-MAD then relaxed 320 random leaps from the lowest, and DFT relaxed 2 of its other forms. Only neutral, stoichiometric cells of this period were tried.", "definition": "Energies are for each Å of one dislocation, as the mean of the two. The excess is over the same atoms in the perfect crystal, and depends on this cell. The core's energy is that less the array's anisotropic elastic energy, such that a lone dipole of width d along x has 2 E_core + 2 K ln(d/b). So it depends on the choice of b as the core's radius. The excess volume is the cell's over the crystal's for the same atoms, at the crystal's length along the line. It includes the change that would cancel the relaxation's leftover stress, by linear elasticity. Forms are compared by the core's energy, with r²SCAN's elastic energies in every method.", "known_errors": "This kind of calculation missed its check against measurements. Only 4 of 11 HSE06 level depths were within a factor of 1.5 (median error 61%), and those of partials in CdTe, ZnSe and GaN, which charge each other in these cells, were 680–850% too deep. r²SCAN matched 9 of 11 imaged forms, no better than guessing, missing AlN's edge and GaN's mixed core. Two spacings in CdTe were 1% and 11% too wide. Energies and bond lengths are unchecked. For the lowest forms of 12 partials and Lomer dislocations, a cell with 1.8 times the atoms changed the core's energy by 0.005 eV/Å (2%) on average, and the array's HSE06 gap by 0.05 eV (5%). Split and metallic cores can change several times as much. In 19 random cases, twice as many leaps from another seed found a lower form twice, by up to 0.015 eV/Å (4%), and once missed the first search's, by 0.07 eV/Å (12%). In 58 tests of r²SCAN, PBEsol and RPBE on small cells, these settings gave forces within 0.5% of those at 600 eV with the default cores.", "doubts": ["Some of these results are doubtful; see the notes after them."], "excess_energy_eV_per_ang": {"r²SCAN": 2.645, "HSE06": 2.662, "dielectric-dependent r²SCAN hybrid": 2.734}, "in_r²SCAN": {"core_energy_eV_per_ang": 1.101, "elastic_energy_eV_per_ang": 1.544, "prefactor_K_eV_per_ang": 1.076, "excess_volume_ang3_per_ang": 2.1, "crystal": {"lattice_ang": {"a": 4.356}, "stiffness_GPa": {"C11": 413, "C12": 134, "C44": 260}}}, "forms": {"energy_over_r²SCAN's_lowest_form_eV_per_ang": {"Si core: glide set, with a 5/7 ring and its core atoms paired along the line; C core: glide set, with a 5/7 ring and a single period (rings as seen along the line)": {"r²SCAN": 0.0, "HSE06": 0.0, "dielectric-dependent r²SCAN hybrid": 0.0}, "Si core: glide set, with a 5/7 ring and its core atoms paired along the line; C core: another bonding, which relaxed from the start 'glide set, with a 5/7 ring and its core atoms paired along the line' (rings as seen along the line)": {"r²SCAN": 0.017, "HSE06": -0.002, "dielectric-dependent r²SCAN hybrid": 0.016}, "another bonding, which relaxed from the start 'shuffle set, with a fivefold column'": {"r²SCAN": 0.353, "HSE06": 0.392, "dielectric-dependent r²SCAN hybrid": 0.362}}}, "Kohn_Sham_levels": {"about": "In eV above the perfect crystal's valence edge, as the potential at the atoms farthest from the cores places it, and at the mesh's k-points. Each lowest_empty_level includes any fall that r²SCAN finds on a mesh with 3×3 points across the line, which catches valleys away from Γ. They include the shifts from the array's strain. Where has_gap is false, bands overlap or are partly filled. bands has up to four filled and four empty ones that reach into the gap (in a magnetic cell each is one spin's), each as its lowest and highest level, its filling, and at its end nearest mid-gap its shares within 2.3 bonds of the first core and the second core (where an even spread gives 0.10).", "r²SCAN": {"crystal's_gap": 1.72, "highest_filled_level": 0.88, "lowest_empty_level": 1.38, "has_gap": true, "sum_of_the_moments'_sizes_muB": 1.12}, "HSE06": {"crystal's_gap": 2.23, "highest_filled_level": 1.05, "lowest_empty_level": 1.95, "has_gap": true, "sum_of_the_moments'_sizes_muB": 1.2, "bands": [[0.35, 0.67, 1.0, 0.81, 0.0], [0.35, 0.67, 1.0, 0.81, 0.0], [0.76, 1.05, 1.0, 0.86, 0.0], [0.76, 1.05, 1.0, 0.86, 0.0], [1.95, 2.02, 0.0, 0.0, 0.88], [1.95, 2.02, 0.0, 0.0, 0.88], [2.16, 2.65, 0.0, 0.05, 0.11], [2.16, 2.65, 0.0, 0.05, 0.11]]}, "dielectric-dependent r²SCAN hybrid": {"crystal's_gap": 2.6, "highest_filled_level": 0.96, "lowest_empty_level": 2.37, "has_gap": true, "sum_of_the_moments'_sizes_muB": 1.92}}, "structure_in_r²SCAN": {"about": "z is along the line, and y normal to {111}. The atoms nearest to a core are given as element, x, y and z in Å from its middle, and Löwdin charge in e (less the cell's mean). Atoms count as bonded within 1.2 times the crystal's bond, and like ones that share no unlike neighbour within 1.22 times their covalent radii's sum and 1.4 bonds (1.5 if both lack a neighbour).", "cell_ang": [[14.65, -15.1, -0.63], [17.6, 15.1, 0.52], [0.0, 0.0, 6.16]], "first core": {"period_ang": 6.16, "in_6.16_ang_of_line": {"rings_of_3_4_5_or_7_atoms": {"5": 6, "7": 8}, "atoms_without_their_four_usual_neighbours": {"C bonded to 1 C and 2 Si": 2, "C bonded to 1 C and 3 Si": 2, "Si bonded to 3 C and 1 Si": 4}}, "shortest_and_longest_bonds_ang": {"Si–C": [1.82, 2.1], "C–C": [1.48, 1.48], "Si–Si": [2.31, 2.35]}, "least_and_greatest_bond_angle_deg": [88, 149], "least_and_greatest_Voronoi_volume_percent_over_the_crystal's": [-7.4, 14.8], "electron's_potential_energy_around_it_over_the_far_atoms'_eV": -0.05, "atoms": ["C 0.09 0.03 5.02 -0.53", "C 0.11 0.04 2.28 -0.54", "C -0.92 -0.97 1.96 -0.69", "C -0.96 -1.01 4.99 -0.70", "Si -0.42 1.84 2.95 0.70", "Si -0.43 1.86 5.89 0.66", "Si 1.93 -0.25 5.26 1.02", "Si 1.95 -0.25 2.24 1.03", "Si -1.97 -0.47 0.33 1.06", "Si -2.01 -0.48 3.41 1.07", "C -2.17 1.38 0.11 -1.05", "C -2.20 1.38 3.21 -1.05", "Si 1.65 2.21 0.76 0.80", "Si 1.67 2.24 3.85 0.80", "C 2.62 -1.06 0.66 -1.02", "C 2.45 1.53 5.37 -1.05", "C 2.45 1.54 2.29 -1.04", "C 2.69 -1.08 3.75 -1.03", "Si -0.58 -2.91 1.99 0.97", "Si -0.60 -2.92 5.06 0.98", "C 0.41 -3.53 3.57 -0.98", "C 0.41 -3.53 0.49 -0.98"]}, "second core": {"period_ang": 3.08, "in_6.16_ang_of_line": {"rings_of_3_4_5_or_7_atoms": {"5": 4}, "atoms_without_their_four_usual_neighbours": {"C bonded to 3 Si": 2, "Si bonded to 3 C and 1 Si": 4}}, "shortest_and_longest_bonds_ang": {"Si–C": [1.79, 2.03], "Si–Si": [2.55, 2.55]}, "least_and_greatest_bond_angle_deg": [85, 143], "least_and_greatest_Voronoi_volume_percent_over_the_crystal's": [-8.1, 32.4], "electron's_potential_energy_around_it_over_the_far_atoms'_eV": -0.02, "atoms": ["C -1.32 -0.42 3.75 -0.92", "C -1.32 -0.42 0.67 -0.92", "Si -1.84 0.38 2.23 1.05", "Si -1.84 0.38 5.31 1.05", "Si 1.91 0.15 4.58 0.73", "Si 1.91 0.15 1.50 0.73", "Si 0.81 -2.13 1.83 0.83", "Si 0.81 -2.13 4.91 0.83", "C 1.50 2.09 1.21 -0.94", "C 1.50 2.09 4.29 -0.94", "C -1.43 2.25 2.40 -1.00", "C -1.43 2.25 5.48 -1.00", "Si -1.65 -2.21 3.59 1.09", "Si -1.65 -2.21 0.51 1.09", "Si 0.50 2.75 2.65 0.98", "Si 0.50 2.75 5.73 0.98", "C 2.94 -0.29 3.07 -1.01", "C 2.94 -0.29 6.15 -1.01", "C -0.87 -2.85 5.10 -1.08", "C -0.87 -2.85 2.02 -1.08", "C 1.61 -2.82 3.36 -1.05", "C 1.61 -2.82 0.28 -1.05"]}}, "notes_on_the_results": {"doubts": ["A core is split or spread over 5 Å, so its parts lie nearer to the other dislocation than its middle does, and its energy depends on this cell more than a compact one's."]}, "run_times": ["r²SCAN relaxations of a clean dipole's atoms and cell, in the DFT code, 3 runs (288 atoms): 1,014 to 1,354 s each on 8 vCPUs (AMD EPYC).", "r²SCAN band edges of a clean dipole, in the DFT code, 2 runs (288 atoms): 57 to 62 s each on 16 vCPUs (AMD EPYC).", "r²SCAN band edges of a clean dipole, in the DFT code (288 atoms): 22 s on one H200.", "r²SCAN single point of a clean dipole, with a search for lower electronic states, in the DFT code (288 atoms): 535 s on 8 vCPUs (AMD EPYC).", "HSE06 single point of a clean dipole, with a search for lower electronic states, in the DFT code (288 atoms): 24 s on one H200.", "dielectric-dependent r²SCAN hybrid single point of a clean dipole, with a search for lower electronic states, in the DFT code (288 atoms): 53 s on one H200.", "a search for other forms of the cores, with the learned potential PET-MAD, 2 runs (288 atoms): 503 to 779 s each on 16 vCPUs (AMD EPYC, Intel Xeon).", "r²SCAN single point of the perfect supercell, with a search for lower electronic states, in the DFT code (288 atoms): 140 s on 8 vCPUs (AMD EPYC).", "HSE06 single point of the perfect supercell, with a search for lower electronic states, in the DFT code (288 atoms): 17 s on one H100.", "dielectric-dependent r²SCAN hybrid single point of the perfect supercell, with a search for lower electronic states, in the DFT code (288 atoms): 25 s on one H200."]}